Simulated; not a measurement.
{"property": "local vibrational modes of a defect", "host": "monoclinic HfO₂", "formula": "HfO2", "defect": "an interstitial N", "symbol": "N_i", "charge": "0", "space_group_of_the_host": "P2_1/c", "series": ["Local modes of an interstitial atom in monoclinic HfO₂", "Local modes of N_i in monoclinic HfO₂, by charge", "Local modes of N_i(0) across hosts"], "method": "Every value is calculated by DFT, and not measured, in the plane-wave PAW program VASP 6.6.1, and is in the meta-GGA r²SCAN unless it's under another method's name. The cell has 96 sites, on the lattice of r²SCAN in our DFT code, with one mean-value k-point, a cutoff of 500 eV and the PAW files Hf_sv_GW, N_GW_new and O_GW_new. Each run began with a rough one in PBEsol. The form and spin that it starts from were the lowest at this charge in HSE06, in a search of many sites, shapes and spins in our DFT code, on an earlier build, in which this charge is stable for some Fermi levels. That leaves out states whose carrier spreads into the host's bands. Such a search misses a lower form in about 4% of cases. r²SCAN relaxed that start, and moved the light atom (N#1) by ±0.02 Å along three axes. The other force constants began as the perfect supercell's in r²SCAN, with guessed springs for new bonds. Those that a local mode needs were then calculated, by further moves along it, until at least 95% of it lay along calculated moves. That analysis is by our own code. To compare methods, the screened hybrid HSE06 and the GGAs PBEsol and RPBE were each set to relax the defect in that cell, and to move it there along the highest of those modes, up to three (only the highest of a degenerate set), allowing for a small change in their shape. All keep that one lattice. Each method's own would change its values. There is no dispersion term, spin–orbit coupling, temperature or zero-point expansion of the lattice.", "lab_check": "For modes of heavier atoms, r²SCAN passed a check against 45 measured lines in semiconductors, with none in an oxide. It found no mode for one. Its harmonic values of the rest were 2.0% off on average and 9% at worst, and its changes between defects in one host were 8% off, with the right sign in 269 of the 270 that were over 3%. HSE06 was about 2% off, and PBEsol and RPBE 3 to 4% too low. Over both H and heavier atoms, 45 isotope shifts were 4.6% off. Most of the measured lines were read in abstracts, reviews and tables, and no mode in a gap of the host's bands was among them.", "known_error": "In 95 defects in oxides, nitrides and other crystals with wide gaps, a cell of about twice this size changed local modes by 0.5% on average and 2.6% at most, but for one that relaxed otherwise. A 2×2×2 k-mesh changed those of about 120 defects by 0.2% on average and 3% at most. Harder PAW files at 950 eV changed 115 defects' modes by 0.5% on average and 7% at most. Moving every atom changed three defects' by at most 0.2%. A mode near a band's edge can count as local in one cell and not in another, and one can be missed if it's weakly localised, above all in a gap, or if it lies mostly on a displaced neighbour. Under 1,000 cm⁻¹ HSE06's values, which come from its forces, are now and then rough. ", "definitions": "A local mode here lies outside the perfect crystal's phonon bands (over 1% above their top, or in a gap and 2.5% clear of them), and has at least 30% of its kinetic energy on the light atoms and their neighbours. The defect's other atoms may have modes of their own, which are given apart, and only where they were calculated and lie over 2% above the bands. The point group is that of the atoms within about 3 Å of the defect, to 0.05 Å. Modes that it makes degenerate are given as one, at their mean, since the cell's shape and its k-points can split them, and can lower the point group too. Wavenumbers are harmonic unless they're called anharmonic, and are for each element's commonest isotope. Whether a mode shows in infrared absorption or Raman scattering isn't calculated. A light atom's force constants and own wavenumbers are with every other atom held, along its three principal axes, and aren't lines of a spectrum. Its quartiles are those of the wavenumbers among which its kinetic energy along that axis is shared once all atoms move. Inside the host's bands these are rough, since they rest mostly on the perfect crystal's force constants, and are no sharp lines. A small v is a vacancy.", "notes": ["In the search this charge was stable over less than 0.15 eV of Fermi levels in HSE06, so it may not occur in equilibrium."], "structure_in_r²SCAN": {"shape": "One N lies 0.89 Å from a 3-fold site of O, with 1 O at 1.40 Å and 4 Hf at 2.19 to 2.88 Å.", "point_group": "C1", "atoms_Å": {"N#1": "0.000 0.000 0.000", "O#2": "-0.541 -0.832 0.992", "Hf#3": "-2.032 0.693 0.444", "Hf#4": "0.955 -1.999 -0.058", "Hf#5": "0.490 0.238 2.733", "Hf#6": "1.309 0.213 -2.558"}, "largest_force_left_eV/Å": 0.008}, "electrons_in_r²SCAN": {"net_spin_μB": 1, "moments_in_the_atoms'_spheres_μB": {"N#1": 0.55, "O#2": 0.16}, "least_gap_within_one_spin_at_the_k_point_eV": 2.29, "energies_of_other_net_spins_above_it_unrelaxed_eV": {"3 μB": 4.46}}, "top_of_the_host's_phonon_bands_in_r²SCAN": "820 cm⁻¹, from the force constants of a perfect cell of 144 sites. Those lack the long-range field of the longest longitudinal optical waves, which may lie higher, or in a gap. Without that field a gap among the optical bands can also close, and a mode in it then isn't listed.", "local_modes": [{"r²SCAN_wavenumber_cm⁻¹": 996, "degeneracy": 1, "lies": "21% above the host's phonon bands", "motion": "It mainly stretches O#2–N#1.", "shares_of_its_kinetic_energy": {"O#2": 0.51, "N#1": 0.48}, "moves_for_a_longest_of_1": {"N#1": "0.41 0.61 -0.68", "O#2": "-0.42 -0.53 0.68"}, "changes_of_bonds_with_those_moves": {"N#1–O#2": 1.95, "N#1–Hf#3": 0.33, "N#1–Hf#4": 0.36, "N#1–Hf#5": 0.55, "N#1–Hf#6": -0.84}, "isotopes_in_r²SCAN": [{"change": "¹⁵N in place of ¹⁴N at N#1", "wavenumber_cm⁻¹": 980, "shift_cm⁻¹": -16.1}, {"change": "¹⁸O in place of ¹⁶O at O#2", "wavenumber_cm⁻¹": 968, "shift_cm⁻¹": -28.3}], "by_method_cm⁻¹": {"r²SCAN": 996, "HSE06": 1078, "PBEsol": 1007, "RPBE": 967}, "methods'_range_as_%_of_their_mean": 11.0}], "light_atoms_in_r²SCAN": [{"atom": "N#1", "neighbours_Å": {"O#2": 1.403, "Hf#3": 2.192, "Hf#4": 2.216, "Hf#5": 2.787, "Hf#6": 2.881}, "principal_axes": [{"axis": "0.42 0.61 -0.67", "force_constant_eV/Å²": 26.9, "own_wavenumber_cm⁻¹": 723, "quartiles_cm⁻¹": [220, 570, 1000]}, {"axis": "-0.74 0.65 0.13", "force_constant_eV/Å²": 14.8, "own_wavenumber_cm⁻¹": 536, "quartiles_cm⁻¹": [480, 530, 580]}, {"axis": "-0.52 -0.44 -0.73", "force_constant_eV/Å²": 5.35, "own_wavenumber_cm⁻¹": 322, "quartiles_cm⁻¹": [220, 290, 360]}]}], "bonds_by_method_Å": {"N#1–O#2": {"r²SCAN": 1.403, "HSE06": 1.379, "PBEsol": 1.396, "RPBE": 1.415}}, "host_crystal": {"primitive_cell_Å": ["5.1136 0.0000 -0.0068", "0.0000 5.1816 0.0000", "-0.8647 0.0000 5.2237"], "supercell_matrices": {"96 sites": [[0, 0, -2], [2, 0, 1], [-1, -2, 0]]}}, "run_times": ["r²SCAN relaxation, force constants and local modes, in VASP, in the small cell (97 atoms): 1,361 s on 32 vCPUs (Intel Xeon).", "HSE06 relaxation and displacements, in VASP, in the small cell (97 atoms): 10,403 s on 32 vCPUs (AMD EPYC).", "PBEsol relaxation and displacements, in VASP, in the small cell (97 atoms): 1,344 s on 32 vCPUs (AMD EPYC).", "RPBE relaxation and displacements, in VASP, in the small cell (97 atoms): 557 s on 32 vCPUs (Intel Xeon).", "r²SCAN single point at another spin, in VASP, in the small cell (97 atoms): 264 s on 32 vCPUs (AMD EPYC)."]}